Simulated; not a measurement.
{"material": "Free-standing 2D layers of AgBiP₂S₆", "method": "Plane-wave PAW r²SCAN+rVV10 in VASP.", "aim": "The response of its polar form to a vertical field.", "no_result": "The layer has no stable polar form with a known path of reversal.", "run_times": ["r²SCAN+rVV10 relaxation in VASP, 3 runs (10 atoms): 280 to 1,878 s each on 16 vCPUs (AMD EPYC).", "r²SCAN+rVV10 relaxation in VASP (10 atoms): 419 s on 8 vCPUs (AMD EPYC).", "PBEsol relaxation in VASP (10 atoms): 1,486 s on 8 vCPUs (AMD EPYC).", "LDA relaxation in VASP (10 atoms): 1,188 s on 8 vCPUs (AMD EPYC)."]}